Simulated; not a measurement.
{"formula": "Ga2GeSe4", "space_group": "Cccm", "property": "band gap", "method": {"name": "HSE06, without phonons or spin–orbit coupling, but for the values that name the coupling", "program": "dft", "known_error": "In our tests on 150 semiconductors to which it gave 1 to 4 eV, HSE06 missed the measured gap by 0.3 eV on average, and was up to about 1 eV too narrow in ionic ones."}, "notes": ["HSE06's band edges were sought on its k-mesh, at points where the ground state's bands lie at or near their edges, and where its own levels pointed to a narrower gap. So a place that symmetry doesn't fix is usually taken from those bands, and is only rough.", "Coordinates of k are in the reciprocal axes of the conventional cell."], "structure": {"cell": {"a": 6.282, "b": 10.39, "c": 10.378}, "sites": [["Ga", "8l", 0.002, 0.2659, 0], ["Ge", "4a", 0, 0, 0.25], ["Se", "8k", 0.25, 0.25, 0.1778], ["Se", "8l", 0.2253, 0.926, 0]], "relaxed_in": "r²SCAN", "starting_structure": "a guess, made by putting other elements into another crystal's structure, and relaxing or resizing it with learned potentials"}, "values": {"band_gap_eV": 2.06, "gap_type": "indirect", "valence_top_at": "zone-boundary point k = (0, 0, 0.5)", "conduction_bottom_at": "near k = (0.31, 1, 0)", "least_direct_gap_eV": 2.25, "least_direct_gap_at": "near k = (0.29, 1, 0)", "band_gap_with_spin_orbit_eV": 2.03}, "ground_state": {"method": "r²SCAN", "program": "dft", "energy_above_hull_meV_per_atom": 128, "band_gap_eV": 1.64, "magnetic_order": "none"}, "notes_on_the_results": {"notes": ["The gap with spin–orbit coupling is HSE06's, less the 0.03 eV that the coupling takes from the gap in r²SCAN on this structure."]}, "run_times": {"this_property": ["HSE06 single point with band energies (14 atoms, 32 k-points, bands at 6 k-points): 46 s on 16 vCPUs (AMD EPYC).", "r²SCAN+SOC single point with band energies (14 atoms, 32 k-points, with a search for the band edges over many further k-points): 28 s on 16 vCPUs (AMD EPYC).", "Together these used 20 vCPU-minutes.", "Of these, the runs added for a study of the band edges with spin–orbit coupling (methods run: r²SCAN+SOC) used 7.5 vCPU-minutes.", "A calculation may also rest on runs that weren't added for it."]}}